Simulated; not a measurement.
{"series": "Paramagnetic pairs with Hf on a site of Y in bixbyite Y₂O₃, at the charge -2", "what_changes": "its partner (a small v is a vacancy)", "about": "These values are gathered from the members' own records, and the series may have further members that aren't given here. A pair of members is compared in the methods that have both. The methods disagree on it if two put it in opposite orders, each by more than any stated margin, and it's otherwise too close to tell if one is within that margin. Signs are counted likewise. A percentage is null where the mean size is within the margin. Agreement between methods doesn't show that they're right.", "quantities": [{"quantity": "the principal hyperfine coupling of ¹⁷O, for the shell and along the axis where it's largest in HSE06, in MHz", "methods_and_checks": ["These are calculated by DFT in VASP, in HSE06, a dielectric-dependent PBE0, r²SCAN and PBEsol, all at HSE06's static structure, with no spin–orbit coupling. Even in the hybrids, a small isotropic part can be off by tens of per cent or more for that reason, as each record's tests on radicals show. Each cell has one k-point. For the same spin density a coupling goes as 1/S. Against measured couplings, HSE06's median error in size was 7% for nuclei other than transition-metal guests' own, which passed our check, and 39% for those, which missed it: d³ and d⁵ ions were too small, and the d⁷ and d⁸ ions of Co, Ni and Cu too large."], "members": [{"member": "F_O, S = 1", "note": "on site 2 of Y's 2 kinds (6 O at a mean 2.28 Å in the crystal)", "HSE06": -11.8, "DD-PBE0": -12.2, "r²SCAN": -13.5, "PBEsol": -9.0}, {"member": "O_i, S = 1/2", "note": "on site 2 of Y's 2 kinds (6 O at a mean 2.28 Å in the crystal)", "HSE06": -23.7, "DD-PBE0": -24.4, "r²SCAN": -26.4, "PBEsol": -20.5}, {"member": "v_O, S = 1/2", "note": "on site 2 of Y's 2 kinds (6 O at a mean 2.28 Å in the crystal); has opposed spins", "HSE06": -20.8, "DD-PBE0": -21.4, "r²SCAN": -23.4, "PBEsol": -17.3}], "agreement": {"margin": 1.0, "all methods": {"on_each_member's_sign": {"agree": 3, "disagree": 0}, "on_each_pair's_order": {"agree": 3, "disagree": 0}}, "DD-PBE0 against HSE06": {"on_each_member's_sign": {"agree": 3, "disagree": 0}, "on_each_pair's_order": {"agree": 3, "disagree": 0}, "mean_difference": -0.567, "mean_absolute_difference_as_percent_of_the_mean_size": 3.0, "mean_absolute_difference_in_changes_between_members_as_percent_of_their_mean_size": 2.5}, "r²SCAN against HSE06": {"on_each_member's_sign": {"agree": 3, "disagree": 0}, "on_each_pair's_order": {"agree": 3, "disagree": 0}, "mean_difference": -2.33, "mean_absolute_difference_as_percent_of_the_mean_size": 12.4, "mean_absolute_difference_in_changes_between_members_as_percent_of_their_mean_size": 8.4}, "PBEsol against HSE06": {"on_each_member's_sign": {"agree": 3, "disagree": 0}, "on_each_pair's_order": {"agree": 3, "disagree": 0}, "mean_difference": 3.17, "mean_absolute_difference_as_percent_of_the_mean_size": 16.9, "mean_absolute_difference_in_changes_between_members_as_percent_of_their_mean_size": 5.9}}}, {"quantity": "the principal hyperfine coupling of ⁸⁹Y, for the shell and along the axis where it's largest in HSE06, in MHz", "methods_and_checks": ["These are calculated by DFT in VASP, in HSE06, a dielectric-dependent PBE0, r²SCAN and PBEsol, all at HSE06's static structure, with no spin–orbit coupling. Even in the hybrids, a small isotropic part can be off by tens of per cent or more for that reason, as each record's tests on radicals show. Each cell has one k-point. For the same spin density a coupling goes as 1/S. Against measured couplings, HSE06's median error in size was 7% for nuclei other than transition-metal guests' own, which passed our check, and 39% for those, which missed it: d³ and d⁵ ions were too small, and the d⁷ and d⁸ ions of Co, Ni and Cu too large."], "members": [{"member": "F_O, S = 1", "note": "on site 2 of Y's 2 kinds (6 O at a mean 2.28 Å in the crystal)", "HSE06": -26.0, "DD-PBE0": -26.2, "r²SCAN": -26.9, "PBEsol": -23.7}, {"member": "O_i, S = 1/2", "note": "on site 2 of Y's 2 kinds (6 O at a mean 2.28 Å in the crystal)", "HSE06": -45.4, "DD-PBE0": -45.4, "r²SCAN": -43.1, "PBEsol": -50.7}, {"member": "v_O, S = 1/2", "note": "on site 2 of Y's 2 kinds (6 O at a mean 2.28 Å in the crystal); has opposed spins", "HSE06": -43.8, "DD-PBE0": -44.0, "r²SCAN": -41.0, "PBEsol": -46.1}], "agreement": {"margin": 1.0, "all methods": {"on_each_member's_sign": {"agree": 3, "disagree": 0}, "on_each_pair's_order": {"agree": 3, "disagree": 0}}, "DD-PBE0 against HSE06": {"on_each_member's_sign": {"agree": 3, "disagree": 0}, "on_each_pair's_order": {"agree": 3, "disagree": 0}, "mean_difference": -0.133, "mean_absolute_difference_as_percent_of_the_mean_size": 0.3, "mean_absolute_difference_in_changes_between_members_as_percent_of_their_mean_size": 1.0}, "r²SCAN against HSE06": {"on_each_member's_sign": {"agree": 3, "disagree": 0}, "on_each_pair's_order": {"agree": 3, "disagree": 0}, "mean_difference": 1.4, "mean_absolute_difference_as_percent_of_the_mean_size": 5.2, "mean_absolute_difference_in_changes_between_members_as_percent_of_their_mean_size": 19.1}, "PBEsol against HSE06": {"on_each_member's_sign": {"agree": 3, "disagree": 0}, "on_each_pair's_order": {"agree": 3, "disagree": 0}, "mean_difference": -1.77, "mean_absolute_difference_as_percent_of_the_mean_size": 8.6, "mean_absolute_difference_in_changes_between_members_as_percent_of_their_mean_size": 39.2}}}]}